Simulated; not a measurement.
{"what": "One Ar atom of 25 eV hits amorphous SiO₂ with 4.1 Si–CH₃ per nm², along the normal, as an ion from a plasma would", "aimed_at": "a point 0.1 Å from the middle of the widest gap between the top atoms", "series": "Other records change one of the energy, the projectile, the angle, the aim and the surface.", "method": "Born–Oppenheimer dynamics on r²SCAN forces from plane-wave PAW DFT in VASP, at a cutoff of 400 eV, with the PAW files O_GW_new, Si_GW, H_GW, C_GW_new and Ar_GW, the Γ point, Gaussian smearing of 0.08 eV and no dipole correction. Our script moved the atoms by velocity Verlet, with a varying time step. The slab was relaxed in r²SCAN, to forces of 0.09 eV/Å, and starts at rest, with no thermal or zero-point motion. The Ar arrives as a neutral atom with 25 eV far from the surface, and stands for an ion that has been neutralised on its way in. The atoms at the slab's back are on weak springs, with friction and a mass of at least 16 daltons, so that they take up the shock as a deep solid would. Atoms over 6.8 Å to the side of the first contact have a weaker friction, which takes up what would have spread sideways, unless the projectile has touched them or they're off their sites. Spin-polarised states are tried as atoms come loose. They're also tried every 70 steps while a bond is broken. From 592 fs on, up to 32 more trials come every four steps while a recoil of B, C, N, O, S, Se, Mo or W that has been torn from its bonds has no moment, or has come back with a high spin (when a lower one is tried), and up to 20 of them every ten steps while a bond is broken and there's no spin. A torn recoil counts as loose. If a trial's state is lower, and the atom or group that gains the moment is loose, that gets the difference back as motion, having been pulled back by too high a state. Otherwise the difference is lost. Whatever comes clear of the slab is taken out of the cell, and its energy is corrected for the rest of its way by calculating it and the slab apart. The run ends 60 fs after the last atom had 1 eV or was on its way out, or at a limit of time or steps. It goes on for up to 510 fs after the hardest collision while a halogen, or a projectile heavier than He, is driven in and most of the energy is potential, since it may then rebound. This one reached its limit at 592 fs, and was continued while something was on its way out, for up to half as long again. If a bond has changed, an atom other than H is over 2 Å from its place, or the slab has gained or lost an atom, it's then relaxed with its back held, which is a sudden quench.", "surface": "The slab was cut from a glass that the learned potential PET-MAD-S 1.6 quenched from the melt, and that r²SCAN+rVV10 relaxed to zero stress. Its lower part is held, and the cut bonds there are capped with H or OH. That potential chose which silanols to condense, and annealed the top, and r²SCAN+rVV10 then chose among several forms. CH₃ took the place of every silanol's OH, and one Si bears two. This is one patch of 1.5 nm² of one glass, whose sites differ from each other and from other patches'. It has strained small rings, and hollows about 5 Å deep. Its CH₃ are crowded, so taking one off can also release strain. For this impact it was repeated sideways, to 2 times the area. The cell is Si₅₈C₁₂O₁₀₈H₄₈, over 290 Å², and 11.3 Å thick. Here only 38 atoms count as its back, and the rest are free.", "known_errors": "This is one trajectory, and no yield or mean. The first collision changes smoothly with the aim and the energy, but what leaves and what damage stays can change wholly with a shift of a few tenths of an Å, as a real surface's vibrations would bring. The surface is undamaged, where one under a plasma is soon disordered. The electrons stay in their ground state, so an ion's neutralisation energy and any heating of the electrons are left out. Along the part of its path that lies no more than 1 Å outside the slab, Lindhard and Scharff's formula puts the projectile's loss to them at 3.2 eV (13% of its energy), which is only a rough guide for so slow an atom, and ignores the slab's gap, which should lessen it. The usual cells' sizes and frictions were tested with the learned potential NEP89 and a ZBL repulsion, on 780 impacts of Ar at 25 to 75 eV on 13 surfaces, against cells of about 800 to 1,500 atoms, which for the amorphous ones were wider but no deeper. The projectile's fate was the same in 97%, and the energy that it kept differed by a mean 0.4% of the impact's. Where either cell lost an atom off its top, both lost as many in about 70%. The counts of broken bonds differed by 28% of their mean. This sort of impact hasn't been checked against measurements.", "doubts": ["Some of these results are doubtful; see the notes after them."], "depths": "Depths count down from the host's top, which is the highest atom of its own elements in the slab at rest, outside any loose molecule, and are negative above that. Bonds are judged by distance.", "first_atoms_near_the_line_of_flight_in_r²SCAN": [{"atom": "O", "depth_Å": 1.67, "off_the_line_by_Å": 1.83, "bonded_to": "2 Si", "its_shortest_bond_Å": 1.64, "Bader_charge_e": -1.62}, {"atom": "O", "depth_Å": 2.49, "off_the_line_by_Å": 1.53, "bonded_to": "2 Si", "its_shortest_bond_Å": 1.62, "Bader_charge_e": -1.63}, {"atom": "Si", "depth_Å": 3.47, "off_the_line_by_Å": 1.34, "bonded_to": "4 O", "its_shortest_bond_Å": 1.62, "Bader_charge_e": 3.23}, {"atom": "O", "depth_Å": 3.9, "off_the_line_by_Å": 0.72, "bonded_to": "2 Si", "its_shortest_bond_Å": 1.63, "Bader_charge_e": -1.62}], "outcome_in_r²SCAN": "The Ar is reflected, and keeps 1.23 eV (4.9% of its energy). Nothing else leaves within 661 fs. No bond is left broken or new.", "the_trajectory_in_r²SCAN": {"fs": 661, "steps": 446, "the_projectile's_greatest_depth_Å": 2.77, "its_closest_approaches_Å": {"C": 2.85, "H": 2.13, "O": 1.77, "Si": 1.76}, "what_came_clear": [{"what": "Ar", "through": "the top", "clear_after_fs": 661, "kinetic_energy_far_away_eV": 1.23, "degrees_from_the_normal": 25, "turned_by_degrees": 155, "cost_of_the_rest_of_its_way_when_taken_out_eV": 0.02}], "greatest_kinetic_energy_of_one_of_the_slab's_atoms_eV": {"O": {"in_the_trajectory": 5.36, "from_a_head-on_collision_of_two_free_atoms": 20.42}, "Si": {"in_the_trajectory": 1.32, "from_a_head-on_collision_of_two_free_atoms": 24.24}, "C": {"in_the_trajectory": 0.28, "from_a_head-on_collision_of_two_free_atoms": 17.77}, "H": {"in_the_trajectory": 0.22, "from_a_head-on_collision_of_two_free_atoms": 2.4}}, "where_the_energy_is_at_the_end_eV": {"the_motion_of_all_that_left": 1.23, "the_motion_of_all_that_stayed": 4.33, "potential_energy": 3.41, "taken_up_by_friction": 17.37, "lost_by_the_total's_error": -1.34}, "some_steps": {"columns": ["fs", "the projectile's depth, Å", "its kinetic energy, eV", "its nearest atom, Å", "the slab's kinetic energy, eV", "the potential energy, eV"], "rows": [[1.2, -1.79, 25.03, "O 3.34", 0.0, -0.03], [7.1, -1.14, 24.96, "O 2.93", 0.0, 0.03], [13.0, -0.5, 24.65, "O 2.62", 0.01, 0.33], [19.0, 0.15, 23.77, "O 2.39", 0.04, 1.19], [25.2, 0.8, 21.77, "O 2.11", 0.25, 2.98], [31.7, 1.43, 18.66, "O 2.02", 1.13, 5.22], [38.8, 2.04, 14.05, "Si 1.92", 3.16, 7.76], [44.8, 2.41, 7.23, "Si 1.76", 5.98, 11.81], [127.3, 2.76, 4.14, "O 2.41", 6.53, 13.1], [286.3, 2.56, 1.65, "O 2.60", 7.37, 9.47], [467.8, 1.52, 1.7, "H 2.83", 6.01, 5.4], [637.3, -2.5, 1.23, "H 2.99", 4.48, 3.72]]}}, "the_hardest_collision": {"about": "The step with the greatest force on the projectile, before anything had left. Its potential energy counts from the slab at rest and the projectile far away, and is a single point in each method on r²SCAN's structures.", "fs": 44.8, "depth_Å": 2.41, "nearest_atom": "Si", "distance_Å": 1.76, "r²SCAN_force_eV_per_Å": 24.3, "the_projectile's_kinetic_energy_eV": 7.23, "potential_energy_eV": {"r²SCAN": 11.81, "r²SCAN+rVV10": 11.62, "PBEsol": 11.24, "RPBE": 12.57}, "the_methods'_spread": "1.33 eV, which is 5% of the impact's energy"}, "tests": [{"test": "The whole impact again in PBEsol, on the slab relaxed in that at the same lattice", "note": "This one reached its limit at 592 fs, and was continued while something was on its way out, for up to half as long again.", "outcome": "The Ar is reflected, and keeps 1.23 eV (4.9% of its energy). Nothing else leaves within 697 fs. No bond is left broken or new.", "the_projectile's_greatest_depth_Å": 2.96, "the_fastest_recoil_eV": 5.56}, {"test": "The whole impact again in RPBE, on the slab relaxed in that at the same lattice", "note": "This one reached its limit at 592 fs, and was continued while something was on its way out, for up to half as long again.", "outcome": "The Ar is reflected, and keeps 1.95 eV (7.8% of its energy). Nothing else leaves within 612 fs. No bond is left broken or new.", "the_projectile's_greatest_depth_Å": 3.07, "the_fastest_recoil_eV": 4.1}], "starting_structure": {"about": "36 atoms at and beneath the first contact, relaxed in r²SCAN. All places are in Cartesian Å, with x and y from the aim, and z from the host's top. The line of flight crosses x = y = 0 at z = -0.43.", "cell": [[11.864, 12.041, 0.0], [-12.232, 12.041, 0.0], [0.0, 0.0, 25.3]], "r²SCAN_gap_on_these_k-points_eV": 6.16, "atoms": ["H 3.65 -1.68 1.36", "H -2.78 -1.99 1.06", "C -3.80 -2.29 0.78", "H 3.58 2.44 0.73", "H -3.76 -3.32 0.40", "C 3.40 -1.54 0.30", "H 3.03 -0.52 0.18", "H 2.58 -2.22 0.05", "O -3.61 0.33 0.00", "C 3.59 2.44 -0.37", "O 0.84 3.01 -0.43", "Si -4.43 -1.04 -0.43", "O -1.46 1.90 -0.53", "H 4.59 2.70 -0.72", "H 3.38 1.42 -0.72", "Si 4.86 -1.83 -0.80", "Si 2.27 3.53 -1.00", "Si -2.54 0.86 -1.09", "Si -0.33 2.62 -1.45", "O -1.76 -0.47 -1.67", "O -4.06 -1.43 -2.02", "O -0.89 3.97 -2.19", "O -3.41 1.65 -2.21", "O 4.34 -1.74 -2.36", "O 0.24 1.51 -2.49", "O 2.16 3.53 -2.67", "Si -2.57 -1.48 -2.69", "O -2.07 -3.04 -2.81", "O 2.62 0.18 -2.86", "Si 3.94 -0.63 -3.44", "Si 1.18 0.64 -3.47", "O 0.29 -0.66 -3.90", "O -2.39 -0.79 -4.17", "O 1.50 1.49 -4.82", "Si -0.97 -0.59 -4.95", "O -0.84 0.80 -5.80"]}, "notes_on_the_results": {"doubts": ["The total energy rose by up to 1.35 eV (5% of the impact's energy).", "The run reached its limit of steps at 592 fs, and was stopped at 661, so more might yet have happened."]}, "run_times": ["r²SCAN relaxation in VASP, 2 runs (226 atoms): 3,784 to 5,189 s each on 32 vCPUs (AMD EPYC).", "single points of a free atom or molecule in VASP, in several spin states (r²SCAN) (1 atoms): 32 s on 16 vCPUs (AMD EPYC).", "a leg of a r²SCAN trajectory in VASP, 8 runs (227 atoms): 3,791 to 17,689 s each on 32 vCPUs (AMD EPYC, Intel Xeon).", "single points in VASP (r²SCAN, r²SCAN+rVV10, PBEsol, RPBE), 2 runs (226 to 227 atoms): 761 to 1,049 s each on 32 vCPUs (AMD EPYC).", "single points of a free atom or molecule in VASP, in several spin states (r²SCAN, r²SCAN+rVV10, PBEsol, RPBE) (1 atoms): 54 s on 16 vCPUs (AMD EPYC).", "r²SCAN single point in VASP, with Bader's charges by critic2 (226 atoms): 591 s on 32 vCPUs (Intel Xeon).", "PBEsol relaxation in VASP, 2 runs (226 atoms): 1,383 to 3,734 s each on 32 vCPUs (AMD EPYC).", "single points of a free atom or molecule in VASP, in several spin states (PBEsol) (1 atoms): 13 s on 16 vCPUs (AMD EPYC).", "a leg of a PBEsol trajectory in VASP, 5 runs (227 atoms): 4,601 to 7,683 s each on 32 vCPUs (AMD EPYC, Intel Xeon).", "RPBE relaxation in VASP, 2 runs (226 atoms): 2,156 to 3,721 s each on 32 vCPUs (AMD EPYC).", "single points of a free atom or molecule in VASP, in several spin states (RPBE) (1 atoms): 24 s on 16 vCPUs (AMD EPYC).", "a leg of a RPBE trajectory in VASP, 5 runs (227 atoms): 1,033 to 7,295 s each on 32 vCPUs (AMD EPYC, Intel Xeon)."]}